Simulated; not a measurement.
{"reaction": "MoO2Cl2 + HN(CH3)2 → MoO2(N(CH3)2)Cl + HCl", "what": "Protolysis in the gas: the N(CH3)2 of HN(CH3)2 takes the place of Cl on Mo, and that leaves with its H.", "about": "One reaction of two uncharged molecules in the gas. The first is a precursor for atomic layer or chemical vapour deposition, a fragment of one or the product of its earlier exchanges, and the other a co-reactant, etchant, by-product or radical that it may meet. Such reactions run where doses overlap, and are only analogues of those on a surface. The reaction was listed by rule, so the same pair may react faster in another way, and its molecules may never have been made. Each is taken as a monomer, though some, such as BH3 and many of Al's, dimerise. Formulas show which atoms are joined, and no multiple bonds.", "method": {"program": "PySCF 2.15.1, in Gaussian basis sets with density fitting. Elements beyond Kr have scalar-relativistic core potentials, and lighter ones no relativity.", "search": "The learned potential OrbMol-v2 searched each molecule's shapes, conformers and spins. It sought the path from random guesses with the bonds half made, and by drawing the free molecules together, and followed each saddle down on both sides. Isomers of one complex are taken to interconvert freely.", "structures": "The lowest few forms of each molecule and the lowest path's saddles were relaxed in ωB97X-D3(BJ), in def2-TZVP with def2-SVP on C and H. So were that path's intermediates, and the reactants' complex and the deepest one where the potential binds them by over 34 kJ/mol, in one whole spin. That functional also gave the harmonic vibrations (by finite differences), the dipoles, the Mayer bond orders and the Hirshfeld charges, whose free atoms are spherical, spin-restricted Hartree–Fock ones.", "energies": "Single points on those structures in def2-TZVPD, with no counterpoise correction. ωB97M-V is the main method, and each molecule has the spin that is lowest in it. Open shells are unrestricted, and so is a singlet saddle, pair's complex or molecule with a partly filled d shell, where ωB97X-D3(BJ) finds that lower. Those states were tested for stability only in that functional, from which the others start. The d⁰ molecules of Cr, Ru and Os were tested too, unless a doubt says otherwise, but are taken as open shells only where all four functionals prefer that by 8 kJ/mol or more, since exact exchange favours it. Other singlet molecules are restricted and untested. r²SCAN has no exact exchange, and usually puts barriers too low. Spin–orbit coupling is left out, but for the levels of free O, OH and halogen atoms, which are from separate first-order PBE0 runs in our DFT code.", "CCSD(T)": "On restricted Hartree–Fock orbitals with a frozen core, in def2-TZVPP, plus MP2's change on going to def2-QZVPP. It isn't extrapolated to a complete basis. Transition metals' outer s and p shells, and the d shells of Ga to Br and In to I, are correlated in these valence bases with no counterpoise correction, which overbinds their saddles and complexes (by up to 26 kJ/mol, or 39%, in a few tests in MP2).", "thermal_terms": "Ideal gases at 1 bar, of rigid rotors with unscaled harmonic vibrations, each in one conformer. The entropy of modes under about 100 cm⁻¹ is damped by Grimme's formula. All the methods share these terms.", "rates": "Transition-state theory from the free reactants over each saddle, with Eckart's tunnelling. That is in series with their meeting, as hard spheres 5 Å across, and with the products' parting, by detailed balance with such a meeting (or for a single product, with its falling apart at kT/h). They're forward rates, in the limit of high pressure, with any complex in a steady state. An error of 10 kJ/mol changes one eightfold at 300 °C. The shared entropies' error can be tenfold too, and isn't in the spread."}, "known_errors": ["Against measurements on small molecules, ωB97M-V missed three of our five marks. Its reaction enthalpies are off by 7 kJ/mol on average (8%) in 27 cases with no transition metal, which passed, and by 20 (24%) in 14 with one, which missed. Its 16 rates of abstraction are off threefold on average, which passed. Its 12 other rates are off twentyfold, and their changes between like cases by 106%, which missed. The worst are its only two of transition metals: Ti(NMe2)4 with NH3 is ten million times too slow, for no known reason, and Fe(CO)4 with H2, which changes spin, 20,000 times too fast. Its 20 activation energies are off by 7 kJ/mol (42%), which missed. In that order CCSD(T), which lacks that Ti case, is off by 6%, 16%, elevenfold, eightfold and 21%. Four more cases have no calculated rate. Nearly all the rates are of silanes and germanes, and none is of Mo, W, Ru, Rh or Ir, nor of an exchange between centres, a silylation, an addition to an oxo or a transfer of O.", "In 47 random cases with a rate, most of them small, a separate search from other random starts gave one over ten times higher in 1 (2%), by 300,000 times, and over ten times lower in 2.", "DFT refines only the potential's lowest saddle for a stage, unless that fails. "], "molecules": {"MoO2Cl2": {"spin": "singlet", "reacting_bonds": ["Mo–Cl 2.24 Å, order 1.00"], "charges_e": ["Mo +0.89"], "dipole_D": 1.02, "symmetry_number": 2}, "HN(CH3)2": {"spin": "singlet", "reacting_bonds": ["H–N 1.01 Å, order 0.98"], "dipole_D": 1.07, "symmetry_number": 1}, "MoO2(N(CH3)2)Cl": {"spin": "singlet", "reacting_bonds": ["Mo–N 1.89 Å, order 1.05"], "charges_e": ["Mo +0.88"], "dipole_D": 4.98, "symmetry_number": 1}, "HCl": {"spin": "singlet", "reacting_bonds": ["H–Cl 1.28 Å, order 0.99"], "dipole_D": 1.26, "symmetry_number": 1}}, "reaction_enthalpy_at_298_K_kJ_mol": {"ωB97M-V": 8.5, "PW6B95-D3(BJ)": 10.4, "PBE0-D3(BJ)": 8.3, "r²SCAN-D4": 9.7, "CCSD(T)": 4.5, "range": "5.9 kJ/mol, 71% of their mean size", "signs": "agree"}, "of_which_zero_point_kJ_mol": -12.5, "reaction_entropy_at_298_K_J_mol_K": -18.9, "ωB97M-V_reaction_free_energy_at_1_bar_kJ_mol": {"100 °C": 16.0, "200 °C": 18.2, "300 °C": 20.2, "400 °C": 22.2}, "paths": [{"whole_spin": "singlet", "tries": 128, "path": "The lowest found. A lower one may exist.", "stages": [{"saddle_between": "the reactants' complex and the products' complex, by descents in DFT", "imaginary_mode_cm-1": "549i", "enthalpy_over_the_free_reactants_at_298_K_kJ_mol": {"ωB97M-V": 38.3, "PW6B95-D3(BJ)": 42.2, "PBE0-D3(BJ)": 27.8, "r²SCAN-D4": 24.6, "CCSD(T)": 34.9, "range": "17.6 kJ/mol, 52% of their mean size", "signs": "agree"}, "of_which_zero_point_kJ_mol": -11.4, "entropy_at_298_K_J_mol_K": -162.7, "parting": ["Mo–Cl 3.13 Å, order 0.26", "H–N 1.42 Å, order 0.23"], "forming": ["Mo–N 2.00 Å, order 0.79", "H–Cl 1.44 Å, order 0.70"], "charge_on_the_first_reactants_atoms_e": -0.17, "structure_Å": "Mo 0.00 0.00 0.00; Cl -0.36 2.17 0.51; Cl -2.80 -0.23 1.37; O 1.22 0.02 -1.13; O 0.55 -0.93 1.25; C -1.40 -2.45 -1.05; H -0.56 -2.79 -1.69; H -2.34 -2.83 -1.47; H -1.27 -2.86 -0.04; N -1.44 -0.98 -0.98; H -2.35 -0.66 0.07; C -1.74 -0.33 -2.26; H -1.72 0.76 -2.15; H -1.00 -0.62 -3.03; H -2.75 -0.62 -2.60"}], "lowest_complexes_found": [{"what": "the reactants' complex", "enthalpy_over_the_free_reactants_at_298_K_kJ_mol": {"ωB97M-V": -92.8, "PW6B95-D3(BJ)": -87.4, "PBE0-D3(BJ)": -90.0, "r²SCAN-D4": -90.0, "range": "5.4 kJ/mol, 6% of their mean size", "signs": "agree"}, "entropy_at_298_K_J_mol_K": -174.6, "parting": ["Mo–Cl 2.35 Å, order 0.88", "H–N 1.02 Å, order 0.94"], "forming": ["Mo–N 2.29 Å, order 0.45", "H–Cl 2.62 Å, order 0.00"], "charge_on_the_first_reactants_atoms_e": -0.27}]}], "rates": {"°C": [100, 200, 300, 400], "log10_rate_constant_cm3_per_molecule_and_s": {"ωB97M-V": [-20.3, -19.1, -18.3, -17.6], "PW6B95-D3(BJ)": [-20.8, -19.5, -18.6, -17.9], "PBE0-D3(BJ)": [-18.8, -17.9, -17.3, -16.8], "r²SCAN-D4": [-18.4, -17.6, -17.0, -16.6], "CCSD(T)": [-19.8, -18.7, -17.9, -17.4], "range": [2.4, 1.9, 1.6, 1.3]}, "ωB97M-V_log10_chance_per_collision": [-10.8, -9.7, -8.9, -8.3], "ωB97M-V_limited_at_300_°C_by": "a saddle", "ωB97M-V_tunnelling_factor_at_the_highest_saddle": [1.2, 1.1, 1.1, 1.1]}, "run_times": ["search over shapes, conformers and spins, with the learned potential OrbMol-v2, 4 runs (2 to 13 atoms): 10 to 37 s each on 4 vCPUs (AMD EPYC).", "ωB97X-D3(BJ) relaxations and vibrations, and single points in four functionals, in PySCF, 2 runs (5 to 13 atoms): 182 to 879 s each on 8 vCPUs (AMD EPYC, Intel Xeon).", "ωB97X-D3(BJ) relaxations and vibrations, and single points in four functionals, in PySCF, 2 runs (2 to 10 atoms): 8 to 95 s each on 4 vCPUs (AMD EPYC).", "search for a reaction's path, with the learned potential OrbMol-v2, 2 runs (15 atoms): 254 to 487 s each on 16 vCPUs (AMD EPYC, Intel Xeon).", "ωB97X-D3(BJ) saddle search and vibrations, and single points in four functionals, in PySCF (15 atoms): 2,523 s on 8 vCPUs (AMD EPYC).", "ωB97X-D3(BJ) relaxation of a complex, its vibrations, and single points in four functionals, in PySCF (15 atoms): 1,423 s on 8 vCPUs (AMD EPYC).", "CCSD(T) in a triple-zeta basis, and MP2 in that and a quadruple-zeta one, in PySCF (15 atoms): 2,264 s on 32 vCPUs (AMD EPYC).", "CCSD(T) in a triple-zeta basis, and MP2 in that and a quadruple-zeta one, in PySCF (5 atoms): 304 s on 8 vCPUs (AMD EPYC).", "CCSD(T) in a triple-zeta basis, and MP2 in that and a quadruple-zeta one, in PySCF, 2 runs (2 to 10 atoms): 4 to 91 s each on 4 vCPUs (AMD EPYC).", "CCSD(T) in a triple-zeta basis, and MP2 in that and a quadruple-zeta one, in PySCF (13 atoms): 2,278 s on 16 vCPUs (AMD EPYC)."]}